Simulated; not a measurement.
{"property": "the segregation of a surface solute to a step, and its effect on the step's energy", "crystal": "fcc Al", "terrace": "(111)", "step": "the B step (close-packed, with a triangular microfacet)", "guest": "Ag", "series": ["Solutes at the B step (close-packed, with a triangular microfacet) on Al(111), by the guest", "Ag as a solute at steps, by the surface and its step"], "method": "Plane-wave PAW DFT in VASP 6.6.1, in r²SCAN+rVV10, PBEsol and RPBE, with the datasets Al and Ag (made for PBE), a cutoff of 400 eV and 0.3 eV of first-order Methfessel–Paxton smearing, from which the energies are extrapolated to none. In rVV10, b is 11.95. PBEsol relaxed the atoms, keeping their symmetry, until no force passed 0.019 eV/Å, with rough real-space projectors and 8 k-points in the whole zone. Each method's energy is a single point on that structure, stretched to the method's own bulk lattice, on 48 k-points in PBEsol and as dense a mesh in the others. The runs have no spin. There is no spin–orbit, zero-point or thermal term. No reconstruction was tried, though some real faces and edges have one. The slab is a (332) vicinal face of 81 atoms, about 5 layers thick with its lowest 39 atoms held, whose terraces are 13.1 Å wide. It has one guest in each 8.5 Å along the steps. The k-mesh is about 1.7 times as dense each way as our usual one. All sites share that cell and k-mesh, and the single points have a dipole correction. RPBE's lattice gives it another mesh, of 42 points, so part of its difference from PBEsol may come from that.", "definitions": "The guest took the place of one Al atom in the top layer: in the terrace's middle, in the step's edge, or in its foot, which is the lower terrace's first bare row. It was also added against the step, where the next row would begin, and in each sort of hollow in the terrace's middle. Those slabs have one more Al atom, which is counted at the bulk metal's energy, as if it came from a kink. Deeper sites, kinks and pairs of guests weren't tried, and any of them may lie lower. The binding is the lowest energy in the terrace's middle less the lowest at the step, so a positive one means that the guest gathers at steps. The ratio of occupancies is the Boltzmann factor of that alone, for dilute guests in equilibrium. The change in the step's energy is for moving one guest from the terraces to each 8.5 Å of step. Distances are PBEsol's, with the edge and the terrace's plane taken at the unrelaxed sites, and neighbours' coordinates are along the step, across it towards the lower terrace, and up from the terrace. A change in the work function is from the clean slab's, is converged only to about 0.04 eV, and is left out where a run's density hadn't settled enough for that.", "known_errors": "This method missed our check against 30 observations of whether a guest gathers at steps, which asked it to beat always guessing steps. The sign of r²SCAN+rVV10's binding was right in 27 of the 29 that it was run on, and PBEsol's and RPBE's in 28 of 30, exactly as many as by that guess. Every wrong sign was that of a binding within about 0.06 eV of zero, and r²SCAN+rVV10's for Fe in Pt compared unlike magnetic states. The test is weak: only two of the observed guests stay on terraces, several were seen as rows and not as single atoms, and it doesn't test the binding's size. Those counts are for our usual k-mesh. On a denser one, r²SCAN+rVV10's binding of S on Cu(100) goes from just under zero to 0.02 eV, which makes that sign wrong too. The cell's size is the largest numerical error that we found. In PBEsol tests of guests on Cu, Mo and Ru, terraces about 1.5 times as wide moved the binding by 0.01 to 0.12 eV, which is 5 to 40% of those over 0.1 eV. From five to seven layers, that of Cu in Mo ranged from 0.30 to 0.35 eV. From five to eight, that of In in Cu fell from 0.13 to 0.09 eV, though on a denser k-mesh only from 0.11 to 0.10. Denser meshes moved four guests' bindings by at most 0.02 eV (17%), but that of S on a thinner slab of Cu(100) from 0.03 to 0.06 eV. For 40 guests on Cu and Ag that we chose for their sensitivity to the mesh, one 1.4 times as dense each way as our usual one moved the bindings by a median of 0.03 eV and by at most 0.05 eV, and those over 0.1 eV by 4 to 30%. On Al, a mesh 1.7 times as dense each way as our usual one moved them by up to 0.05 eV, which took that of Ag from 0.25 to 0.20 eV (20%). Relaxing in each method moved those of In and O on Cu, which have no spin, by under 0.01 eV (5%). In r²SCAN+rVV10 it lowered that of Mo in Cu, whose moment differs between methods, by 0.03 eV (19%). Randomly moved starts found no lower site in four cases.", "binding_to_the_step_eV": {"r²SCAN+rVV10": 0.2, "PBEsol": 0.2, "RPBE": 0.25}, "agreement": "The methods agree on its sign, and their range is 24% of their mean.", "energies_relative_to_that_in_the_terrace_eV": {"in the edge": {"r²SCAN+rVV10": -0.2, "PBEsol": -0.2, "RPBE": -0.25}, "in the foot": {"r²SCAN+rVV10": 0.11, "PBEsol": 0.1, "RPBE": 0.13}, "added against the step": {"r²SCAN+rVV10": 0.07, "PBEsol": 0.05, "RPBE": -0.06}, "added on the terrace": {"r²SCAN+rVV10": 0.86, "PBEsol": 0.83, "RPBE": 0.48}}, "lowest_at_the_step": {"r²SCAN+rVV10": "in the edge", "PBEsol": "in the edge", "RPBE": "in the edge"}, "check_of_the_k_mesh": "On the relaxations' mesh, which is about 2.6 times as coarse each way, PBEsol's binding changes by -43 meV (21%), and its energies relative to the terrace by up to 50 meV.", "log10_of_the_ratio_of_the_best_step_site's_occupancy_to_the_best_terrace_site's": {"25 °C": {"r²SCAN+rVV10": 3.5, "PBEsol": 3.4, "RPBE": 4.3}, "200 °C": {"r²SCAN+rVV10": 2.2, "PBEsol": 2.1, "RPBE": 2.7}, "400 °C": {"r²SCAN+rVV10": 1.5, "PBEsol": 1.5, "RPBE": 1.9}}, "change_in_the_step's_energy_at_this_coverage_meV_per_ang": {"r²SCAN+rVV10": -24, "PBEsol": -24, "RPBE": -29}, "clean_step_energy_from_thicker_slabs_meV_per_ang": {"r²SCAN+rVV10": 96, "PBEsol": 90, "RPBE": 73}, "sites": [{"site": 1, "place": "in the terrace", "nearest_atoms": "6 Al of the terrace at 2.79 to 2.84 Å and 3 Al beneath the surface at 2.86 to 2.88 Å", "above_the_terrace's_plane_ang": 0.01, "energy_relative_to_that_in_the_terrace_eV": {"r²SCAN+rVV10": 0.0, "PBEsol": 0.0, "RPBE": 0.0}, "change_in_the_work_function_eV": {"PBEsol": 0.01}, "neighbours_from_the_guest_ang": ["Al 1.42 2.41 -0.01", "Al -1.42 2.41 -0.01", "Al 1.42 -2.41 0.02", "Al -1.42 -2.41 0.02", "Al 2.84 -0.01 0.01", "Al -2.84 -0.01 0.01", "Al 0.00 -1.63 -2.35", "Al 1.42 0.82 -2.36", "Al -1.42 0.82 -2.36"]}, {"site": 2, "place": "in the edge", "nearest_atoms": "1 Al beneath the surface at 2.65 Å, 2 Al of the terrace at 2.71 Å, 2 Al of the foot at 2.76 Å and 2 Al of the edge at 2.84 Å", "beyond_the_edge_ang": -0.32, "above_the_edge_ang": -0.18, "energy_relative_to_that_in_the_terrace_eV": {"r²SCAN+rVV10": -0.2, "PBEsol": -0.2, "RPBE": -0.25}, "neighbours_from_the_guest_ang": ["Al 0.00 -1.40 -2.25", "Al -1.43 -2.29 0.17", "Al 1.43 -2.29 0.17", "Al -1.42 1.20 -2.05", "Al 1.42 1.20 -2.05", "Al 2.84 0.10 0.09", "Al -2.84 0.10 0.09"]}, {"site": 3, "place": "in the foot", "nearest_atoms": "2 Al of the terrace at 2.74 Å, 2 Al of the edge at 2.78 Å, 2 Al of the foot at 2.83 Å and 5 Al beneath the surface at 3.00 to 3.16 Å", "beyond_the_edge_ang": 1.01, "above_the_edge_ang": -2.05, "energy_relative_to_that_in_the_terrace_eV": {"r²SCAN+rVV10": 0.11, "PBEsol": 0.1, "RPBE": 0.13}, "neighbours_from_the_guest_ang": ["Al 1.43 2.32 -0.25", "Al -1.43 2.32 -0.25", "Al 1.43 -1.21 2.06", "Al -1.43 -1.21 2.06", "Al 2.82 -0.14 -0.18", "Al -2.82 -0.14 -0.18", "Al 1.41 0.62 -2.58", "Al -1.41 0.62 -2.58", "Al 1.41 -2.68 -0.29", "Al -1.41 -2.68 -0.29", "Al 0.00 -1.81 -2.59"]}, {"site": 4, "place": "added against the step", "nearest_atoms": "1 Al of the foot at 2.57 Å, 2 Al of the edge at 2.65 Å and 2 Al of the terrace at 2.68 Å", "beyond_the_edge_ang": 2.11, "above_the_edge_ang": -0.26, "energy_relative_to_that_in_the_terrace_eV": {"r²SCAN+rVV10": 0.07, "PBEsol": 0.05, "RPBE": -0.06}, "neighbours_from_the_guest_ang": ["Al 0.00 -1.37 -2.17", "Al -1.47 -2.19 0.27", "Al 1.47 -2.19 0.27", "Al -1.45 1.22 -1.90", "Al 1.45 1.22 -1.90"]}, {"site": 5, "place": "added on the terrace, in an fcc hollow", "nearest_atoms": "3 Al of the terrace at 2.55 to 2.56 Å", "above_the_terrace's_plane_ang": 1.89, "energy_relative_to_that_in_the_terrace_eV": {"r²SCAN+rVV10": 0.86, "PBEsol": 0.83, "RPBE": 0.48}, "change_in_the_work_function_eV": {"PBEsol": -0.14}, "neighbours_from_the_guest_ang": ["Al 1.51 0.84 -1.88", "Al -1.51 0.84 -1.88", "Al 0.00 -1.76 -1.86"]}, {"site": 6, "place": "added on the terrace, in an hcp hollow", "nearest_atoms": "3 Al of the terrace at 2.55 to 2.56 Å", "above_the_terrace's_plane_ang": 1.88, "energy_above_this_place's_lowest_in_the_relaxations_eV": {"PBEsol": 0.02}}], "clean_slab_in_PBEsol": {"work_function_eV": 4.13, "atom_of_the_terrace": {"neighbours_within_3.4_ang": 9}, "atom_of_the_foot": {"neighbours_within_3.4_ang": 11}, "atom_of_the_edge": {"neighbours_within_3.4_ang": 7}}, "bulk_lattices_ang": {"r²SCAN+rVV10": {"a": 3.982}, "PBEsol": {"a": 4.017}, "RPBE": {"a": 4.06}}, "run_times": ["r²SCAN+rVV10 fit of a bulk lattice, in VASP (1 atoms): 104 s on 16 vCPUs (AMD EPYC).", "PBEsol fit of a bulk lattice, in VASP (1 atoms): 15 s on 16 vCPUs (AMD EPYC).", "RPBE fit of a bulk lattice, in VASP (1 atoms): 18 s on 16 vCPUs (AMD EPYC).", "PBEsol relaxation of a slab, in VASP (27 atoms): 126 s on 16 vCPUs (AMD EPYC).", "PBEsol relaxation of a slab, in VASP, 6 runs (81 to 82 atoms): 296 to 676 s each on 32 vCPUs (AMD EPYC).", "PBEsol single point of a slab, in VASP, 7 runs (81 to 82 atoms): 400 to 940 s each on 32 vCPUs (AMD EPYC, Intel Xeon).", "r²SCAN+rVV10 single point of a slab, in VASP, 5 runs (81 to 82 atoms): 746 to 1,487 s each on 32 vCPUs (AMD EPYC, Intel Xeon).", "RPBE single point of a slab, in VASP, 5 runs (81 to 82 atoms): 437 to 627 s each on 32 vCPUs (AMD EPYC, Intel Xeon)."]}